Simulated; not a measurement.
{"property": "ideal shear strength", "host": "GaAs", "host_structure": "zinc-blende", "load": "shear on (1 1 1) along [1 1 -2]", "guest": "O on 1 of 8 As sites", "cell": "Ga8As7O", "series": ["The ideal strength of zinc-blende GaAs in shear on (1 1 1) along [1 1 -2], with a guest on 1 of 8 As sites", "The ideal strength of zinc-blende GaAs in shear on (1 1 1) along [1 1 -2], by its share of O on As sites"], "definition": "The crystal's (1 1 1) planes, whose normal is z, are sheared evenly towards [1 1 -2], which is x, with its atoms and the other five stresses relaxed. The guests form an ordered, neutral superlattice, whether or not so much would dissolve. Its planes of guests can set the peak, so a random solution's strength may be quite different. The ideal strength is the first peak of the true stress against the engineering strain, along a path that keeps the cell's periodicity and the symmetry that the load leaves. It is an upper bound for a crystal with no defects, and real ones usually fail far below it.", "method": "r²SCAN, PBEsol and RPBE each relaxed the crystal and followed its own path, in VASP 6.6.1 (a patched build), in a cell of 16 atoms with 216 k-points and Gaussian smearing of 0.1 eV. All values are from plane waves to 600 eV and the PAW datasets Ga_h, As_d and O_GW_new. Stresses were corrected for the basis's Pulay stress. An optimiser of ours relaxed whatever the load's symmetry leaves free, until what was left should change the stress by about 1% or 0.02 GPa, though a point, even the peak, can be some 6% high where the crystal is about to give way. The highest point was then nudged, within that symmetry, and relaxed again more tightly. A fall of under 2% or 0.1 GPa isn't counted as a peak. The peak is the highest calculated point, so its strain can be off by half a step, and its stress can be about 2% low. HSE06 is a single point at r²SCAN's peak, on 8 k-points. Its stress is the slope of its energy along that path, with r²SCAN's change to the finer mesh added, so it only estimates its own peak. The runs had no spin, and at the highest stress a start from parallel moments found no lower state. With no load, the cell was also relaxed from a shake, which found nothing over 0.015 eV lower. It was then relaxed with each unlike bond of the guest pulled open by 1 Å, and with two open, which led to a form that is 0.12 eV lower, and was kept. The pure host's path, on its own usual k-mesh, was tested near its highest stress, and further back if it was unstable there. The test took the phonons by finite displacements (Phonopy), at the 16 wavevectors of a supercell of 32 atoms with 64 k-points, and long waves in every direction from the elastic constants under that stress. It misses instabilities at other wavevectors, and any that has healed by that strain. Wavevectors are in the conventional cell's reciprocal vectors. Gaps are those on the k-mesh. There is no spin–orbit coupling, zero-point motion or temperature.", "known_errors": "Values of this sort haven't been checked against measurements. In a sample of cases, a finer k-mesh with less smearing moved most peaks by under 1%, but several metals' by up to 7%. Where a curve pauses, the mesh can also decide whether that pause counts as the first peak, and so change the value severalfold. Single points in a second code, our DFT code, on the same structures gave most peak stresses within 2%, and all over 1 GPa within 6%. Where PBEsol's peak was estimated in the same way as HSE06's, as a test, it missed that functional's own by 1% at the median, but by over 10% in a few cases. With free carriers the first slope is less certain than the peak. On the finer mesh with less smearing it rose by 6% with B in Si, though it didn't move with Si in AlN.", "doubts": ["Some of these results are doubtful; see the notes after them."], "peak_stress_GPa": {"r2SCAN": 3.95, "PBEsol": 3.29, "RPBE": 3.35, "HSE06": 3.99}, "agreement": "The methods span 0.7 GPa, or 19% of their mean size.", "strain_at_the_peak_percent": {"r2SCAN": 24.5, "PBEsol": 19.2, "RPBE": 24.5}, "how_the_path_ends": {"r2SCAN": "The stress passes through a smooth peak. Followed on to a strain of 40.2%, it didn't climb clearly higher.", "PBEsol and RPBE": "The stress passes through a smooth peak."}, "earlier_instability": "Whether a distortion that the path forbids sets in earlier wasn't tested. In r²SCAN, in the pure host, no tested phonon or long wave is clearly unstable at a strain of 28.0%, where the stress is 97% of its highest.", "pure_host_peak_stress_on_the_same_k_points_GPa": {"r2SCAN": 6.35, "PBEsol": 5.04, "RPBE": 5.3}, "change_from_the_pure_host_percent": {"r2SCAN": -37.8, "PBEsol": -34.8, "RPBE": -36.8}, "agreement_on_the_change": "The methods agree on the sign. They span 3 percentage points, or 8% of their mean size.", "unstrained_crystal": {"space_group": "R3m (160)", "conventional_cell_to_which_the_indices_refer_as_a_mean_over_the_supercell": {"r2SCAN": {"a_ang": 5.603, "alpha": 89.07, "beta": 89.07, "gamma": 89.07}, "PBEsol": {"a_ang": 5.591, "alpha": 89.16, "beta": 89.16, "gamma": 89.16}, "RPBE": {"a_ang": 5.746, "alpha": 88.93, "beta": 88.93, "gamma": 88.93}}, "volume_that_the_guest_adds_good_to_about_1_r2SCAN_ang3": -12.8, "structure_r2SCAN": {"cell_ang": [[-2.269, 3.93, 6.574], [-2.269, -3.93, 6.574], [4.538, 0.0, 6.574]], "atoms_ang": ["Ga 0.000 0.000 -0.396", "Ga 1.982 0.000 3.244", "As 2.198 0.000 5.724", "Ga -0.991 -1.717 3.244", "As -1.099 -1.904 5.724", "Ga 1.152 -1.995 6.640", "As 1.151 -1.993 9.073", "Ga -0.991 1.717 3.244", "As -1.099 1.904 5.724", "Ga 1.152 1.995 6.640", "As 1.151 1.993 9.073", "Ga -2.303 0.000 6.640", "As -2.301 0.000 9.073", "Ga 0.000 0.000 9.812", "As 0.000 0.000 12.285", "O 0.000 0.000 2.872"]}}, "path_r2SCAN": {"columns": ["strain_percent", "stress_GPa", "energy_meV_per_atom", "volume_change_percent", "strain_along_z_percent", "the_Ga–As_bond_that_stretches_most_ang", "gap_eV"], "rows": ["0.0 | 0.0 | 0.0 | 0.0 | 0.0 | 2.525 | 0.0", "1.4 | 0.44 | 0.4 | 0.0 | 0.0 | 2.529 | 0.0", "3.5 | 1.04 | 2.6 | 0.0 | 0.0 | 2.538 | 0.0", "7.0 | 1.94 | 9.8 | 0.0 | 0.1 | 2.552 | 0.0", "10.5 | 2.7 | 21.1 | 0.0 | 0.2 | 2.568 | 0.0", "14.0 | 3.3 | 35.9 | -0.1 | 0.3 | 2.585 | 0.0", "17.5 | 3.73 | 53.2 | -0.2 | 0.4 | 2.604 | 0.0", "21.0 | 3.95 | 72.3 | -0.3 | 0.5 | 2.626 | 0.0", "24.5 | 3.95 | 91.9 | -0.6 | 0.6 | 2.654 | 0.0", "25.4 | 3.93 | 96.8 | -0.7 | 0.6 | 2.659 | 0.0", "26.2 | 3.17 | 99.2 | -1.7 | -0.9 | 2.686 | 0.0", "28.0 | 3.25 | 107.1 | -2.0 | -0.9 | 2.696 | 0.0"]}, "path_PBEsol_strain_percent_and_stress_GPa": "0.0 0.0; 1.4 0.4; 3.5 0.94; 7.0 1.74; 10.5 2.41; 14.0 2.91; 17.5 3.23; 19.2 3.29; 21.0 3.26; 24.5 2.41", "path_RPBE_strain_percent_and_stress_GPa": "0.0 0.0; 1.4 0.35; 3.5 0.86; 7.0 1.61; 10.5 2.25; 14.0 2.74; 17.5 3.09; 21.0 3.29; 24.5 3.35; 25.4 3.35; 26.2 2.67; 28.0 2.74", "at_the_highest_stress_r2SCAN": {"space_group": "Cm (8)", "stresses_xx_yy_zz_yz_xz_xy_GPa_tension_positive": [0.02, 0.02, 0.01, 0.0, 3.95, 0.0], "bonds_in_the_cell_with_their_lengths_unstrained_and_here_ang": ["2 Ga–As: 2.52 to 2.65", "2 Ga–As: 2.49 to 2.57", "1 Ga–As: 2.42 to 2.48", "1 Ga–As: 2.43 to 2.49", "1 Ga–As: 2.47 to 2.53", "2 Ga–As: 2.43 to 2.48", "1 Ga–As: 2.42 to 2.46", "7 more sets", "2 Ga–O: 2.02 to 1.99", "1 Ga–As: 2.49 to 2.45", "1 Ga–O: 2.02 to 1.98"], "structure": {"cell_ang": [[-0.567, 4.045, 6.615], [-0.567, -4.045, 6.615], [5.966, 0.0, 6.615]], "atoms_ang": ["Ga -0.209 0.000 -0.621", "Ga 2.804 0.000 3.256", "As 3.415 0.000 5.633", "Ga -0.091 -1.718 3.321", "As 0.342 -1.962 5.839", "Ga 2.668 -2.062 6.680", "As 3.394 -2.007 9.041", "Ga -0.091 1.718 3.321", "As 0.342 1.962 5.839", "Ga 2.668 2.062 6.680", "As 3.394 2.007 9.041", "Ga -0.701 0.000 6.824", "As -0.019 0.000 9.221", "Ga 2.346 0.000 9.884", "As 3.050 0.000 12.312", "O 0.848 0.000 2.956"]}}, "gaps_there_on_HSE06's_mesh_eV": {"HSE06": 0.0, "r2SCAN": 0.0}, "notes_on_the_results": {"doubts": ["HSE06's estimate is rough, since on its coarser k-mesh the same estimate of r²SCAN's own stress is 7% off.", "The guest's cell distorts with no load, and only one of that distortion's orientations to the load was followed."]}, "run_times": ["r²SCAN relaxation of the crystal, in VASP, 2 runs (2 atoms): 92 to 220 s each on 16 vCPUs (AMD EPYC).", "r²SCAN relaxations of the crystal with its guest, in VASP, 2 runs (16 atoms): 1,600 to 3,011 s each on 32 vCPUs (Intel Xeon).", "r²SCAN relaxation of the crystal, in VASP, 2 runs (16 atoms): 7,296 to 23,453 s each on 32 vCPUs (AMD EPYC).", "r²SCAN relaxations along the path, in VASP, 16 runs (16 atoms): 1,375 to 12,954 s each on 32 vCPUs (AMD EPYC, Intel Xeon).", "r²SCAN relaxations along the path, in VASP, 9 runs (2 atoms): 674 to 1,684 s each on 16 vCPUs (AMD EPYC).", "r²SCAN phonons and stiffness of the unstrained crystal, in VASP (32 atoms): 3,883 s on 32 vCPUs (AMD EPYC).", "r²SCAN phonons and stiffness of the strained crystal, in VASP (32 atoms): 16,834 s on 32 vCPUs (AMD EPYC).", "r²SCAN single point at the peak, and a trial of moments, in VASP (16 atoms): 7,933 s on 32 vCPUs (AMD EPYC).", "HSE06 single point at the peak, in VASP (16 atoms): 2,159 s on 32 vCPUs (AMD EPYC).", "r²SCAN single point at the peak, in VASP (16 atoms): 1,048 s on 32 vCPUs (Intel Xeon).", "PBEsol relaxation of the crystal, in VASP (16 atoms): 591 s on 32 vCPUs (AMD EPYC).", "PBEsol relaxations along the path, in VASP, 4 runs (16 atoms): 585 to 2,214 s each on 32 vCPUs (AMD EPYC, Intel Xeon).", "PBEsol relaxation of the crystal, in VASP (2 atoms): 13 s on 16 vCPUs (AMD EPYC).", "PBEsol relaxations along the path, in VASP (2 atoms): 571 s on 16 vCPUs (AMD EPYC).", "RPBE relaxation of the crystal, in VASP (16 atoms): 556 s on 32 vCPUs (AMD EPYC).", "RPBE relaxations along the path, in VASP, 5 runs (16 atoms): 471 to 3,196 s each on 32 vCPUs (AMD EPYC, Intel Xeon).", "RPBE relaxation of the crystal, in VASP (2 atoms): 30 s on 16 vCPUs (AMD EPYC).", "RPBE relaxations along the path, in VASP (2 atoms): 781 s on 16 vCPUs (AMD EPYC)."]}